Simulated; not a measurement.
{"property": "how strain changes a point defect's energies", "host": "α-Al2O3", "formula": "Al2O3", "defect": "Cl on a site of O paired with Ge on a site of Al", "symbol": "Cl_O–Ge_Al", "method": "Plane-wave PAW DFT, in a supercell of 190 sites with one k-point away from Γ, Gaussian smearing of 0.01 eV and no symmetry, at 0 K and without vibrations, dispersion or spin–orbit coupling. Each charge starts from its own lowest site, structure and spin, which a search of many sites, rebonded shapes and random moves had found in r²SCAN and HSE06, without strain and with an older build. HSE06 relaxed the atoms to 0.005 eV/Å without strain, and to 0.01 at each strain of the series. DD-r²SCAN and r²SCAN each moved the atoms again, without strain. Each method has its own lattice and elastic constants, and its cutoff's middle is 510 eV in HSE06, 570 eV in DD-r²SCAN and 570 eV in r²SCAN. DD-r²SCAN is a dielectric-dependent global hybrid on r²SCAN, whose 32.2% of exact exchange is the inverse of r²SCAN's optical permittivity. G₀W₀ gives only the slope of the host's gap, on r²SCAN's orbitals and lattice and among 4×4×4 k-points. Each relaxed cell was searched for lower electronic states, with an open shell's net spin held. A strained one starts from the unstrained structure and magnetic order, so another form may come lower under strain. Dipoles come from the stress less the perfect supercell's, averaged over the defect's own symmetry. Charged formation energies have Kumagai and Oba's correction, with r²SCAN's static permittivity and its slope in the strain. Their dipoles take the band edge's own slope, in place of the program's estimated offset.", "known_error": "Against measurements, and as a share of their mean size, HSE06 missed the volumes of 12 dopants in Si, Ge, GaAs and diamond by 20% on average, the pressure shifts of 16 levels in Si, Ge, GaAs and InP by 19%, and the traceless dipoles of 6 defects in Si and diamond by 26%, with every clear sign right. Most of those levels' shifts are largely the band's own. No other host was checked, and so no oxide or nitride.", "definitions": "Strain and stress are positive in tension. The conventional cell's a lies along x and its b in the plane of x and y, and tensors are listed as xx, yy, zz, yz, xz and xy. The elastic dipole is minus the formation energy's slope in the strain, with the atoms' chemical potentials fixed. The relaxation volume is that energy's slope in the pressure, where 1 Å³ is 6.24 meV/GPa. It's the crystal's change of volume at a fixed number of sites. An atom's listed neighbours are only its nearest, and may leave out bonds that are over about a tenth longer. A charged defect's values depend on where its electrons go, and have the Fermi level tied to the valence band's top unless they name the conduction band. Where a strain splits either edge, dipoles and slopes take its mean, while the series takes the highest valence state and the lowest conduction one. Under biaxial strain the crystal is a film on the named plane with a free face, and under uniaxial stress a bar along the named direction with free sides, both by linear elasticity. Slopes are for the printed orientation under each equivalent plane or direction. The series takes at each sign the one that lowers the energy most, as if the defect could turn. Each charge is oriented and turned by itself, so the difference of two charges' printed slopes needn't be a level's. The values hold only for the printed form and its copies under the host's symmetry. Any form on an unlike site or along an unlike bond wasn't strained, though it can lie close in energy and have slopes of the other sign.", "notes": ["By the search it can also take the charge +2, at which it wasn't strained.", "All the methods share a supercell and k-point that needn't have the host's symmetry. Where an unpaired electron has nearly equal orbitals to choose from, that can pick one or turn the dipole."], "host_crystal": {"space_group": "R-3c", "a_b_c_Å": {"HSE06": [4.753, 4.753, 12.98], "DD-r²SCAN": [4.719, 4.719, 12.89], "r²SCAN": [4.759, 4.759, 12.996]}, "volume_per_atom_Å3": {"HSE06": 8.46, "DD-r²SCAN": 8.29, "r²SCAN": 8.5}, "bulk_modulus_GPa": {"HSE06": 258, "DD-r²SCAN": 277, "r²SCAN": 255}, "elastic_constants_in_HSE06_GPa": {"C11": 500, "C12": 166, "C13": 121, "C14": 21, "C24": -21, "C33": 503, "C44": 150, "C56": 21, "C66": 167}, "band_gap_eV": {"HSE06": 8.17, "DD-r²SCAN": 10.51, "r²SCAN": 7.15}, "gap_under_pressure_meV_per_GPa": {"HSE06": 51.3, "DD-r²SCAN": 50.2, "r²SCAN": 49.6, "G₀W₀": 56.8}, "dipole_to_add_per_unit_charge_for_the_conduction_band_in_HSE06_eV": [17.6, 17.6, 5.3, 0.0, 0.0, 0.0]}, "states": [{"charge": 0, "net_spin_μB": 0, "structure_in_HSE06": {"point_group_within_0.1_Å": "1", "in_words": "One Cl has 3 Al at 2.13 to 2.23 Å and 1 Ge at 2.46 Å, and lies on a site of O, which in the perfect crystal has 4 neighbours at a mean 1.91 Å. One Ge has 3 O at 1.94 to 2.15 Å, and lies 0.50 Å from a site of Al, which in the perfect crystal has 6 neighbours at a mean 1.91 Å. The host's other largest moves are O by 0.42 Å, Al by 0.39 Å, O by 0.38 Å and Al by 0.31 Å.", "nearest_atoms_Å": ["Ge -0.42 0.75 0.89", "Cl 0.42 -0.74 -0.89", "O -1.32 2.42 1.26", "O -1.46 -0.99 1.27", "Al -0.51 -2.36 -1.92", "Al 2.32 -0.78 0.11", "O 1.66 0.46 1.33", "Al -0.48 0.75 -2.28"]}, "Bader_charges_and_volumes_in_HSE06": "Cl -0.89 e and 16.5 Å³; Ge +1.43 e and 11.0 Å³; the perfect host's Al +2.59 e and 3.1 Å³; the perfect host's O -1.72 e and 12.0 Å³", "elastic_dipole_eV": {"HSE06": [40.8, 36.9, 29.0, 1.2, 6.8, -0.7], "DD-r²SCAN": [44.1, 38.7, 30.3, 1.2, 7.0, -0.9], "r²SCAN": [40.7, 36.6, 29.1, 1.2, 6.7, -0.7]}, "relaxation_volume_Å3": {"HSE06": 22.0, "DD-r²SCAN": 21.7, "r²SCAN": 22.1}, "slopes_of_the_formation_energy": {"meV_per_%_of_biaxial_strain": {"(0 0 1)": {"HSE06": -637, "DD-r²SCAN": -682, "r²SCAN": -636}}, "meV_per_%_of_strain_under_uniaxial_stress": {"[1 0 0]": {"HSE06": -246, "DD-r²SCAN": -273, "r²SCAN": -248}, "[0 1 0]": {"HSE06": -231, "DD-r²SCAN": -245, "r²SCAN": -231}, "[1 1 0]": {"HSE06": -192, "DD-r²SCAN": -203, "r²SCAN": -193}}}}, {"charge": -1, "net_spin_μB": 1, "structure_in_HSE06": {"point_group_within_0.04_Å": "1", "in_words": "One Ge lies between the sites, with 3 O at 2.00 to 2.09 Å. One Cl has 3 Al at 2.12 to 2.22 Å, and lies on a site of O, which in the perfect crystal has 4 neighbours at a mean 1.91 Å. A site of Al, which in the perfect crystal has 6 neighbours at a mean 1.91 Å, is empty, with 1 Cl at 1.96 Å and 5 O at 2.17 to 2.29 Å from its middle. The host's other largest moves are O by 0.45 Å, O by 0.41 Å, Al by 0.35 Å and O by 0.34 Å. The largest moments, in μB, are 0.49 on Ge.", "nearest_atoms_Å": ["Cl 1.03 -0.03 1.12", "Ge -0.54 0.03 -1.00", "O -2.54 0.09 -0.98", "O 0.40 -1.78 -0.97", "O 0.69 1.72 -1.04", "Al 2.01 -1.57 2.20", "Al 2.06 1.63 0.20", "O -1.28 -1.37 1.39", "O -1.33 1.32 1.40", "Al -0.67 -0.02 2.54"]}, "Bader_charges_and_volumes_in_HSE06": "Ge +0.81 e and 13.1 Å³; Cl -0.92 e and 16.8 Å³", "elastic_dipole_eV": {"HSE06": [47.0, 48.2, 28.3, -5.8, -2.8, 2.8], "DD-r²SCAN": [49.7, 51.1, 30.1, -6.2, -3.0, 3.2], "r²SCAN": [46.8, 48.2, 27.9, -5.7, -2.9, 2.8]}, "relaxation_volume_Å3": {"HSE06": 25.3, "DD-r²SCAN": 25.0, "r²SCAN": 25.4}, "relaxation_volume_with_the_Fermi_level_at_the_conduction_band_Å3": {"HSE06": 17.1, "DD-r²SCAN": 16.9, "r²SCAN": 17.5}, "slopes_of_the_formation_energy": {"meV_per_%_of_biaxial_strain": {"(0 0 1)": {"HSE06": -816, "DD-r²SCAN": -862, "r²SCAN": -818}}, "meV_per_%_of_strain_under_uniaxial_stress": {"[1 0 0]": {"HSE06": -289, "DD-r²SCAN": -307, "r²SCAN": -291}, "[0 1 0]": {"HSE06": -249, "DD-r²SCAN": -262, "r²SCAN": -251}, "[1 1 0]": {"HSE06": -321, "DD-r²SCAN": -344, "r²SCAN": -324}}}}, {"charge": -2, "net_spin_μB": 0, "structure_in_HSE06": {"point_group_within_0.1_Å": "1", "in_words": "One Ge lies between the sites, with 3 O at 2.04 to 2.10 Å and 1 Al at 2.47 Å. One Cl has 3 Al at 2.11 to 2.22 Å, and lies on a site of O, which in the perfect crystal has 4 neighbours at a mean 1.91 Å. A site of Al, which in the perfect crystal has 6 neighbours at a mean 1.91 Å, is empty, with 1 Cl at 1.98 Å and 5 O at 2.16 to 2.32 Å from its middle. The host's other largest moves are Al by 0.55 Å, O by 0.49 Å, O by 0.46 Å and Al by 0.34 Å.", "nearest_atoms_Å": ["Cl 1.05 -0.03 1.12", "Ge -0.57 0.04 -0.97", "O -2.61 0.07 -1.04", "O 0.42 -1.78 -1.00", "Al 2.03 -1.57 2.19", "O 0.71 1.71 -1.10", "Al 2.06 1.60 0.16", "Al -0.65 -0.02 2.53", "O -1.27 -1.39 1.42", "O -1.34 1.33 1.48", "Al -0.52 -0.02 -3.44"]}, "Bader_charges_and_volumes_in_HSE06": "Ge +0.16 e and 14.9 Å³; Cl -0.94 e and 16.9 Å³", "elastic_dipole_eV": {"HSE06": [58.3, 57.8, 33.8, -5.6, -1.2, 3.6], "DD-r²SCAN": [61.3, 60.7, 35.9, -6.1, -1.1, 4.0], "r²SCAN": [58.0, 57.6, 33.4, -5.6, -1.2, 3.6]}, "relaxation_volume_Å3": {"HSE06": 30.7, "DD-r²SCAN": 30.2, "r²SCAN": 30.8}, "relaxation_volume_with_the_Fermi_level_at_the_conduction_band_Å3": {"HSE06": 14.3, "DD-r²SCAN": 14.1, "r²SCAN": 14.9}, "slopes_of_the_formation_energy": {"meV_per_%_of_biaxial_strain": {"(0 0 1)": {"HSE06": -998, "DD-r²SCAN": -1046, "r²SCAN": -999}}, "meV_per_%_of_strain_under_uniaxial_stress": {"[1 0 0]": {"HSE06": -363, "DD-r²SCAN": -384, "r²SCAN": -365}, "[0 1 0]": {"HSE06": -301, "DD-r²SCAN": -314, "r²SCAN": -304}, "[1 1 0]": {"HSE06": -385, "DD-r²SCAN": -409, "r²SCAN": -388}}}}], "levels": [{"transition": "(0/-1)", "above_the_valence_band_eV": {"HSE06": 7.01, "DD-r²SCAN": 8.11, "r²SCAN": 6.16}, "growth_of_its_distance_from_the_valence_band_meV_per_GPa": {"HSE06": 21, "DD-r²SCAN": 21, "r²SCAN": 21}, "growth_of_its_distance_from_the_conduction_band_meV_per_GPa": {"HSE06": 30, "DD-r²SCAN": 29, "r²SCAN": 29}}, {"transition": "(-1/-2)", "above_the_valence_band_eV": {"HSE06": 7.54, "DD-r²SCAN": 8.88, "r²SCAN": 6.78}, "growth_of_its_distance_from_the_valence_band_meV_per_GPa": {"HSE06": 34, "DD-r²SCAN": 32, "r²SCAN": 34}, "growth_of_its_distance_from_the_conduction_band_meV_per_GPa": {"HSE06": 18, "DD-r²SCAN": 18, "r²SCAN": 16}}], "agreement_of_the_methods": "Each of the defect's volumes and slopes has 3 methods. Of the 21 that aren't close to zero, they agree on every sign, and their range is a median 5% of the largest size. They agree on the order of the charges' volumes.", "series_in_HSE06": {"hydrostatic_pressure": {"volume_change_%": [-1.5, 0.0, 1.5], "pressure_GPa": [3.99, 0.0, -3.74], "band_gap_eV": [8.369, 8.17, 7.973], "charge_0": {"change_in_formation_energy_meV": [534, 0, -525], "mean_distance_from_Cl_to_its_3_nearest_Al_Å": [2.159, 2.17, 2.182], "mean_distance_from_Ge_to_its_3_nearest_O_Å": [2.039, 2.049, 2.06]}, "charge_-1": {"change_in_formation_energy_meV": [615, 0, -607], "mean_distance_from_Ge_to_its_3_nearest_O_Å": [2.035, 2.046, 2.057], "mean_distance_from_Cl_to_its_3_nearest_Al_Å": [2.151, 2.163, 2.175]}, "charge_-2": {"change_in_formation_energy_meV": [746, 0, -744], "mean_distance_from_Ge_to_its_3_nearest_O_Å": [2.063, 2.074, 2.085], "mean_distance_from_Cl_to_its_3_nearest_Al_Å": [2.145, 2.157, 2.169]}, "(0/-1)_above_the_valence_band_eV": [7.093, 7.012, 6.931], "(-1/-2)_above_the_valence_band_eV": [7.671, 7.54, 7.402]}, "biaxial_strain_on_(0 0 1)": {"strain_%": [-2.0, -1.0, 0.0, 1.0, 2.0], "stress_GPa": [-13.01, -6.29, 0.0, 5.88, 11.37], "volume_change_per_unit_strain": 1.52, "band_gap_eV": [8.594, 8.408, 8.17, 7.843, 7.519], "rise_of_the_valence_top_beyond_its_mean_slope_meV": [222, 88, 0, -2, -6], "charge_0": {"change_in_formation_energy_meV": [1289, 641, 0, -632, -1253], "mean_distance_from_Cl_to_its_3_nearest_Al_Å": [2.143, 2.157, 2.17, 2.184, 2.198], "mean_distance_from_Ge_to_its_3_nearest_O_Å": [2.01, 2.031, 2.049, 2.068, 2.089]}, "charge_-1": {"change_in_formation_energy_meV": [1417, 731, 0, -813, -1618], "mean_distance_from_Ge_to_its_3_nearest_O_Å": [2.017, 2.031, 2.046, 2.061, 2.077], "mean_distance_from_Cl_to_its_3_nearest_Al_Å": [2.139, 2.151, 2.163, 2.176, 2.189]}, "charge_-2": {"change_in_formation_energy_meV": [1524, 812, 0, -987, -1976], "mean_distance_from_Ge_to_its_3_nearest_O_Å": [2.039, 2.057, 2.074, 2.091, 2.108], "mean_distance_from_Cl_to_its_3_nearest_Al_Å": [2.136, 2.146, 2.157, 2.169, 2.181]}, "(0/-1)_above_the_valence_band_eV": [7.14, 7.101, 7.012, 6.831, 6.647], "(-1/-2)_above_the_valence_band_eV": [7.647, 7.621, 7.54, 7.365, 7.181]}, "uniaxial_stress_along_[1 0 0]_unless_another_is_named": {"strain_%": [-1.0, 0.0, 1.0], "stress_GPa": [-4.3, 0.0, 4.23], "volume_change_per_unit_strain": 0.53, "band_gap_eV": [8.242, 8.17, 8.053], "rise_of_the_valence_top_beyond_its_mean_slope_meV": [40, 0, 0], "charge_0": {"direction": ["[1 1 0]", null, "[1 0 0]"], "change_in_formation_energy_meV": [189, 0, -250], "mean_distance_from_Cl_to_its_3_nearest_Al_Å": [2.169, 2.17, 2.177], "mean_distance_from_Ge_to_its_3_nearest_O_Å": [2.04, 2.049, 2.054]}, "charge_-1": {"direction": ["[0 1 0]", null, "[1 1 0]"], "change_in_formation_energy_meV": [204, 0, -324], "mean_distance_from_Ge_to_its_3_nearest_O_Å": [2.04, 2.046, 2.051], "mean_distance_from_Cl_to_its_3_nearest_Al_Å": [2.162, 2.163, 2.17]}, "charge_-2": {"direction": ["[0 1 0]", null, "[1 1 0]"], "change_in_formation_energy_meV": [208, 0, -389], "mean_distance_from_Ge_to_its_3_nearest_O_Å": [2.067, 2.074, 2.08], "mean_distance_from_Cl_to_its_3_nearest_Al_Å": [2.157, 2.157, 2.164]}, "(0/-1)_above_the_valence_band_eV": [7.027, 7.012, 6.938], "(-1/-2)_above_the_valence_band_eV": [7.544, 7.54, 7.475]}}, "run_times": ["HSE06 relaxation and search for lower states of the perfect supercell, in the DFT code (190 atoms): 35 s on one H200.", "HSE06 relaxation and search for lower states, in the DFT code, 3 runs (190 atoms): 26 to 33 s each on one H100.", "HSE06 relaxations and searches for lower states under strain of the perfect supercell, in the DFT code (190 atoms): 43 s on one H100.", "HSE06 relaxations and searches for lower states under strain of the perfect supercell, in the DFT code, 4 runs (190 atoms): 38 to 74 s each on one H200.", "HSE06 relaxations and searches for lower states under strain, in the DFT code, 3 runs (190 atoms): 158 to 173 s each on one H100.", "DD-r²SCAN relaxation and search for lower states of the perfect supercell, in the DFT code (190 atoms): 36 s on one H200.", "DD-r²SCAN relaxation and search for lower states, in the DFT code, 3 runs (190 atoms): 40 to 42 s each on one H100.", "r²SCAN relaxation and search for lower states of the perfect supercell, in the DFT code (190 atoms): 118 s on 8 vCPUs (AMD EPYC).", "r²SCAN relaxation and search for lower states, in the DFT code, 3 runs (190 atoms): 120 to 217 s each on 8 vCPUs (AMD EPYC 9755)."]}